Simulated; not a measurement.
{"reaction": "Pt(CH3)(NH2)(cod) + NH3 → Pt(NH2)2(cod) + CH4", "what": "Protolysis in the gas: the NH2 of NH3 takes the place of CH3 on Pt, and that leaves with its H.", "abbreviations": {"cod": "1,5-cyclooctadiene, C8H12"}, "about": "One reaction of two uncharged molecules in the gas. The first is a precursor for atomic layer or chemical vapour deposition, a fragment of one or the product of its earlier exchanges, and the other a co-reactant, etchant, by-product or radical that it may meet. Such reactions run where doses overlap, and are only analogues of those on a surface. The reaction was listed by rule, so the same pair may react faster in another way, and its molecules may never have been made. Each is taken as a monomer, though some, such as BH3 and many of Al's, dimerise. Formulas show which atoms are joined, and no multiple bonds.", "method": {"program": "PySCF 2.15.1, in Gaussian basis sets with density fitting. Elements beyond Kr have scalar-relativistic core potentials, and lighter ones no relativity.", "search": "The learned potential OrbMol-v2 searched each molecule's shapes, conformers and spins. It sought the path from random guesses with the bonds half made, and by drawing the free molecules together, and followed each saddle down on both sides. Isomers of one complex are taken to interconvert freely.", "structures": "The lowest few forms of each molecule and the lowest path's saddles were relaxed in ωB97X-D3(BJ), in def2-TZVP with def2-SVP on C and H. So were that path's intermediates, and the reactants' complex and the deepest one where the potential binds them by over 34 kJ/mol, in one whole spin. That functional also gave the harmonic vibrations (by finite differences), the dipoles, the Mayer bond orders and the Hirshfeld charges, whose free atoms are spherical, spin-restricted Hartree–Fock ones.", "energies": "Single points on those structures in def2-TZVPD, with no counterpoise correction. ωB97M-V is the main method, and each molecule has the spin that is lowest in it. Open shells are unrestricted, and so is a singlet saddle, pair's complex or molecule with a partly filled d shell, where ωB97X-D3(BJ) finds that lower. Those states were tested for stability only in that functional, from which the others start. The d⁰ molecules of Cr, Ru and Os were tested too, unless a doubt says otherwise, but are taken as open shells only where all four functionals prefer that by 8 kJ/mol or more, since exact exchange favours it. Other singlet molecules are restricted and untested. r²SCAN has no exact exchange, and usually puts barriers too low. Spin–orbit coupling is left out, but for the levels of free O, OH and halogen atoms, which are from separate first-order PBE0 runs in our DFT code.", "thermal_terms": "Ideal gases at 1 bar, of rigid rotors with unscaled harmonic vibrations, each in one conformer. The entropy of modes under about 100 cm⁻¹ is damped by Grimme's formula. All the methods share these terms.", "rates": "Transition-state theory from the free reactants over each saddle, with Eckart's tunnelling. That is in series with their meeting, as hard spheres 5 Å across, and with the products' parting, by detailed balance with such a meeting (or for a single product, with its falling apart at kT/h). They're forward rates, in the limit of high pressure, with any complex in a steady state. An error of 10 kJ/mol changes one eightfold at 300 °C. The shared entropies' error can be tenfold too, and isn't in the spread."}, "known_errors": ["Against measurements on small molecules, ωB97M-V missed three of our five marks. Its reaction enthalpies are off by 7 kJ/mol on average (8%) in 27 cases with no transition metal, which passed, and by 20 (24%) in 14 with one, which missed. Its 16 rates of abstraction are off threefold on average, which passed. Its 12 other rates are off twentyfold, and their changes between like cases by 106%, which missed. The worst are its only two of transition metals: Ti(NMe2)4 with NH3 is ten million times too slow, for no known reason, and Fe(CO)4 with H2, which changes spin, 20,000 times too fast. Its 20 activation energies are off by 7 kJ/mol (42%), which missed. In that order CCSD(T), which lacks that Ti case, is off by 6%, 16%, elevenfold, eightfold and 21%. Four more cases have no calculated rate. Nearly all the rates are of silanes and germanes, and none is of Mo, W, Ru, Rh or Ir, nor of an exchange between centres, a silylation, an addition to an oxo or a transfer of O.", "In 47 random cases with a rate, most of them small, a separate search from other random starts gave one over ten times higher in 1 (2%), by 300,000 times, and over ten times lower in 2.", "DFT refines only the potential's lowest saddle for a stage, unless that fails. "], "molecules": {"Pt(CH3)(NH2)(cod)": {"spin": "singlet", "reacting_bonds": ["Pt–C 2.05 Å, order 0.91"], "charges_e": ["Pt +0.41"], "dipole_D": 3.53, "symmetry_number": 1}, "NH3": {"spin": "singlet", "reacting_bonds": ["H–N 1.01 Å, order 1.00"], "dipole_D": 1.7, "symmetry_number": 3}, "Pt(NH2)2(cod)": {"spin": "singlet", "reacting_bonds": ["Pt–N 1.98 Å, order 0.86"], "charges_e": ["Pt +0.46"], "dipole_D": 4.1, "symmetry_number": 2}, "CH4": {"spin": "singlet", "reacting_bonds": ["H–C 1.10 Å, order 1.00"], "dipole_D": 0.0, "symmetry_number": 12}}, "reaction_enthalpy_at_298_K_kJ_mol": {"ωB97M-V": 1.0, "PW6B95-D3(BJ)": -2.7, "PBE0-D3(BJ)": -1.5, "r²SCAN-D4": -8.8, "range": "9.8 kJ/mol, of values near zero", "signs": "too near zero to tell"}, "of_which_zero_point_kJ_mol": 0.8, "reaction_entropy_at_298_K_J_mol_K": -21.5, "ωB97M-V_reaction_free_energy_at_1_bar_kJ_mol": {"100 °C": 8.8, "200 °C": 10.8, "300 °C": 12.7, "400 °C": 14.6}, "paths": [{"whole_spin": "singlet", "tries": 184, "path": "The lowest found. A lower one may exist.", "stages": [{"saddle_between": "the reactants' complex and the products' complex, by descents in DFT", "imaginary_mode_cm-1": "1669i", "enthalpy_over_the_free_reactants_at_298_K_kJ_mol": {"ωB97M-V": 189.5, "PW6B95-D3(BJ)": 188.9, "PBE0-D3(BJ)": 175.8, "r²SCAN-D4": 168.8, "range": "20.7 kJ/mol, 11% of their mean size", "signs": "agree"}, "of_which_zero_point_kJ_mol": -6.6, "entropy_at_298_K_J_mol_K": -158.2, "parting": ["Pt–C 2.55 Å, order 0.44", "H–N 1.26 Å, order 0.44"], "forming": ["Pt–N 2.17 Å, order 0.51", "H–C 1.46 Å, order 0.46"], "charge_on_the_first_reactants_atoms_e": 0.05, "structure_Å": "Pt 0.00 0.00 0.00; C 0.90 -0.95 2.19; H 1.94 -0.79 2.52; H 0.29 -1.21 3.07; H 0.93 -1.85 1.55; C -2.21 0.13 0.02; H -2.43 0.99 0.66; C -1.81 -1.04 0.66; H -1.76 -1.03 1.75; C -1.79 -2.42 0.03; H -1.18 -3.06 0.68; H -2.81 -2.85 0.03; C -1.18 -2.44 -1.39; H -1.96 -2.29 -2.16; H -0.76 -3.43 -1.58; C -0.09 -1.38 -1.56; H 0.91 -1.79 -1.76; C -0.34 -0.06 -2.05; H 0.50 0.44 -2.55; C -1.70 0.49 -2.44; H -1.99 0.11 -3.43; H -1.59 1.58 -2.53; C -2.78 0.17 -1.39; H -3.28 -0.78 -1.61; H -3.56 0.94 -1.43; N 1.88 0.55 -0.42; H 2.44 0.40 0.42; H 2.30 -0.07 -1.12; N 0.14 1.55 1.51; H 0.53 0.45 1.99; H -0.69 2.00 1.87; H 0.83 2.25 1.25"}]}], "rates": {"°C": [100, 200, 300, 400], "log10_rate_constant_cm3_per_molecule_and_s": {"ωB97M-V": [-40.0, -34.8, -31.2, -28.6], "PW6B95-D3(BJ)": [-39.9, -34.7, -31.1, -28.5], "PBE0-D3(BJ)": [-38.1, -33.3, -29.9, -27.5], "r²SCAN-D4": [-37.1, -32.5, -29.3, -27.0], "range": [2.9, 2.3, 1.9, 1.6]}, "ωB97M-V_log10_chance_per_collision": [-30.7, -25.6, -22.0, -19.5], "ωB97M-V_limited_at_300_°C_by": "a saddle", "ωB97M-V_tunnelling_factor_at_the_highest_saddle": [17.0, 3.9, 2.4, 1.8]}, "run_times": ["search over shapes, conformers and spins, with the learned potential OrbMol-v2, 2 runs (27 to 28 atoms): 148 to 183 s each on 16 vCPUs (AMD EPYC).", "ωB97X-D3(BJ) relaxations and vibrations, and single points in four functionals, in PySCF (28 atoms): 2,920 s on 8 vCPUs (AMD EPYC).", "search over shapes, conformers and spins, with the learned potential OrbMol-v2, 2 runs (4 to 5 atoms): 9 to 12 s each on 4 vCPUs (AMD EPYC, Intel Xeon).", "ωB97X-D3(BJ) relaxations and vibrations, and single points in four functionals, in PySCF, 2 runs (4 to 5 atoms): 15 to 16 s each on 4 vCPUs (AMD EPYC).", "ωB97X-D3(BJ) relaxations and vibrations, and single points in four functionals, in PySCF (27 atoms): 2,762 s on 16 vCPUs (AMD EPYC).", "search for a reaction's path, with the learned potential OrbMol-v2, 2 runs (32 atoms): 1,784 to 1,977 s each on 16 vCPUs (AMD EPYC).", "ωB97X-D3(BJ) saddle search and vibrations, and single points in four functionals, in PySCF (32 atoms): 8,341 s on 16 vCPUs (Intel Xeon)."]}